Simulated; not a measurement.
{"formula": "Cs8O3Cl2", "space_group": "C2/m", "property": "orbital make-up of the electronic states", "method": {"name": "r²SCAN+rVV10, with Löwdin's projections of the states", "program": "our DFT code", "known_error": "In our tests on 61 crystals, our DFT code and VASP agreed within 0.05 eV on a centre and 1 point on a share nine times in ten, but another choice of orbitals often changes a share by 10 to 60% of itself, and typically moves a centre by 0.1 eV, or by 0.3 for an early metal's d and 0.7 for a metal's p."}, "notes": ["Our DFT code projects the states on free atoms' orbitals, made orthogonal by Löwdin's method, and our own script averages over energy, so counts and shares are approximate.", "A shell's centre is the mean energy of the middle 80% of its filled states, over all its element's atoms, and its marks are the means around their 10% and 90% points. Its count includes its share of the bonds, so a formally empty shell has one too.", "What a shell has below the lowest energy that is counted, as in the 2s bands of N, O and F, is left out, so its count can be short.", "Energies are from the valence-band top, and states are counted down to −12 eV, or −17 for Cs 5p. A shell may have gaps between its marks, so its centre is a mean and needn't be a level. Weight in a distant band can pull a mark far out, and the centre too.", "The shares of the highest filled and the lowest empty state are means over any states that are degenerate with them. Those within 0.3 eV can differ, since a flatter band nearby can outweigh that state.", "The empty d shell of Cs isn't projected on, so the other atoms' shares take in part of that weight.", "These states are calculated without spin–orbit coupling, which would split Cs 5p.", "The remaining notes are on the crystal's structure and ground state.", "The gap in r²SCAN+rVV10 is typically 20 to 30% too narrow, by our tests."], "caution": "Some of these results are doubtful; see the notes after them.", "structure": {"cell": {"a": 16.107, "b": 8.472, "c": 7.536, "beta": 107.31}, "sites": [["Cs", "4i", 0.1003, 0, 0.401], ["Cs", "4i", 0.3814, 0, 0.5043], ["Cs", "8j", 0.0985, 0.2253, 0.8847], ["O", "2a", 0, 0, 0], ["O", "4h", 0, 0.2604, 0.5], ["Cl", "4i", 0.2702, 0, 0.8295]], "relaxed_in": "r²SCAN+rVV10", "starting_structure": "a guess, made by putting other elements into a known structure and scaling its cell"}, "values": {"filled_shells": {"Cs 5p": {"electrons_per_atom": 5.9, "centre_eV": -8.64, "lower_mark_eV": -9.3, "upper_mark_eV": -8.2}, "O 2p": {"electrons_per_atom": 5.4, "centre_eV": -0.28, "lower_mark_eV": -0.8, "upper_mark_eV": -0.1}, "Cl 3p": {"electrons_per_atom": 5.8, "centre_eV": -3.55, "lower_mark_eV": -3.6, "upper_mark_eV": -3.5}}, "shares_within_0.3_eV_of_the_valence_band_top_percent": {"O 2p": 88, "the rest": 12}, "shares_within_0.3_eV_of_the_conduction_band_bottom_percent": {"O 2p": 2, "Cl 3p": 1, "the rest": 98}, "shares_of_the_highest_filled_state_percent": {"O 2p": 90, "the rest": 9}, "shares_of_the_lowest_empty_state_percent": {"the rest": 100}}, "ground_state": {"method": "r²SCAN+rVV10", "program": "our DFT code", "energy_above_hull_meV_per_atom": 47, "magnetic_order": "none"}, "notes_on_the_results": {"notes": ["The highest energy at which Cs 5p holds most of the states is −8.04 eV, and the next band begins 4.35 eV above that.", "The rest of the states lies in shells that aren't named, such as most elements' outer s, or in no orbital, as between the atoms. At the conduction-band bottom it is so large that the named shells are a poor description. Most metals' empty p shells aren't projected on, so their neighbours' counts and shares take in part of that weight."]}, "run_times": {"this_property": ["Our DFT code, r²SCAN+rVV10 single point with density of states (13 atoms, 4×4×4 k-mesh, 8×8×8 k-mesh for the density of states): 31 s on 16 vCPUs (AMD EPYC)."]}}